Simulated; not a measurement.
{"property": "nucleation of a metal on a surface: a small cluster, flat against heaped", "metal": "Al", "atoms": 4, "substrate": "hydroxylated monoclinic HfO₂(-111), with 2.3 terminal OH and 2.3 bridging OH per nm²", "series": ["Al clusters on hydroxylated monoclinic HfO₂(-111), with 2.3 terminal OH and 2.3 bridging OH per nm², by the number of atoms", "Clusters of 4 atoms on hydroxylated monoclinic HfO₂(-111), with 2.3 terminal OH and 2.3 bridging OH per nm², by the metal", "Clusters of 4 Al atoms, by the substrate"], "slab": "The slab was cut from the bulk crystal, with 3 trilayers, of which the lowest is held. Water was split on it, at places that were sought with the learned potential PET-MAD and ranked in r²SCAN+rVV10. Its back has the same ending, which is held too. Its cell has 126 atoms. A terminal OH can lean over to bridge two Hf at almost no change of energy, so an adsorbate can move it. On the like face of ZrO₂ every OH is bridging.", "method": "Plane-wave PAW DFT, with a dipole correction, a 2×2 k-mesh and 0.03 eV of Gaussian smearing, from which the energies are extrapolated to none. r²SCAN+rVV10 (cutoff 570 eV) chose the structures. PBEsol (510 eV) and rev-vdW-DF2 (510 eV) relaxed those again wherever they give a value, with no wider search. All are on r²SCAN+rVV10's lattice. HSE06+D3(BJ) (510 eV) gives single points on r²SCAN+rVV10's structures. In the DFT code each final energy had a search for lower electronic states with collinear spins, which doesn't try every magnetic order. There is no spin–orbit, zero-point or thermal term, and no vibrations were calculated. The free atom is in each method's lowest state, which needn't be the real atom's.", "search": "The learned potentials PET-MAD-S v1.6.0 and PET-OMat-S v1.0.0 (with D3) and a third one relaxed 450 random, grown and altered starts, and any that split or came within 4.3 Å of its periodic image was dropped. r²SCAN+rVV10 at 450 eV on a 1×1 k-mesh shifted off Γ began to relax 25 of their low structures, and went on with 8, of which 3 had the full settings. A potential also chose some of the relaxations' steps, but every structure here ends on DFT's own forces (at most 0.06 eV/Å, or 0.08 in the other relaxed methods).", "definitions": "A cluster is heaped if an atom sits on top of others, or stands over 1.2 Å above one and clearly further from the slab, so an upright one counts. Any other is called flat, and can be tilted, puckered or even three-dimensional. Either may be a saddle. One under which a bond of the slab has parted counts apart, as reacted. Reactions, alloying and defects weren't searched for. But for their difference, the energies are of the lower of flat and heaped, and a positive binding is a gain.", "known_errors": "This method missed our own marks against measurements. In r²SCAN+rVV10, dimers' binding on metals had a median error of 47% (0.09 eV; always guessing the measured median gives 34%), too strong in 6 of 14, with the right sign in 10 of 11 changes over 0.1 eV. Lone atoms' binding, nearly all on metals, had a median error of 26% (0.53 eV; always guessing the measured median gives 15%), too strong in 21 of 26, with the right sign in 48 of 62 changes over 0.1 eV. Whether the flat cluster of six is the lower gave the observed wetting in 50 of 59 pairs, and wrongly said 'wets' in 9 and 'does not wet' in 0, while guessing that metals alone are wetted gets 50. No nitride, silica or passivated face was among these. A search of twice the effort from another seed, on 25 random pairs of this sort, ended over 0.1 eV lower for 8 of 129 structures and as much higher for 1 (by at most 1.2 eV, or 11% of that one's binding against free atoms). It found 6 forms that the first hadn't, and missed 3. With a denser mesh (and a metal one layer thicker) or a wider sheet, the binding per atom of 12 clusters of four against free atoms moved by at most 0.09 eV (2%). Heaped less flat moved by at most 0.11 eV (10% of its mean size), but for one case whose new search missed the lowest heap, by 2.0 eV.", "doubts": ["Some of these results are doubtful; see the notes after them."], "note": "Its flat form's atoms differ in height by 1.2 Å, so that form isn't a level layer.", "energies_eV": {"heaped less flat, for the whole cluster (positive if flat is lower)": {"r²SCAN+rVV10": -0.05, "PBEsol": -0.03, "rev-vdW-DF2": -0.08, "HSE06+D3(BJ)": -0.08}, "binding per atom, against lone adatoms": {"r²SCAN+rVV10": 0.29, "PBEsol": 0.43, "rev-vdW-DF2": 0.31, "HSE06+D3(BJ)": 0.35}, "binding of the last atom, against a lone adatom": {"r²SCAN+rVV10": 0.71, "PBEsol": 0.91, "rev-vdW-DF2": 0.71}, "energy per atom over the bulk metal": {"r²SCAN+rVV10": 1.0, "PBEsol": 1.08, "rev-vdW-DF2": 0.9}, "binding per atom, against free atoms": {"r²SCAN+rVV10": 2.73, "PBEsol": 2.73, "rev-vdW-DF2": 2.44, "HSE06+D3(BJ)": 2.74}, "binding against two clusters, of 2 and 2 atoms": {"r²SCAN+rVV10": 1.48, "PBEsol": 1.38, "rev-vdW-DF2": 1.29, "HSE06+D3(BJ)": 1.47}}, "agreement_on_the_sign": {"heaped less flat, for the whole cluster (positive if flat is lower)": "too close to tell, as a value is within 0.05 eV of zero", "binding per atom, against lone adatoms": "all 4 methods agree"}, "structures_in_r²SCAN+rVV10": {"surface_cell_ang": [[11.87, 0.0], [-4.94, 11.03]], "flat": {"shape": "three-dimensional", "raised_atoms": 0, "distances_between_neighbours_ang": [2.47, 2.5, 2.66, 2.68], "each_atom's_nearest_in_the_slab_ang": ["O 1.94, O 1.97", "H 2.58", "O 1.80, O 2.00", "O 1.90"], "heights_over_the_clean_slab's_highest_atom_but_H_ang": [0.41, 1.6, 0.41, 0.72], "largest_move_of_a_slab_atom_but_H_ang": 0.66, "atoms'_Hirshfeld_moments_muB": [0.0, 0.0, 0.0, 0.0], "moment_of_the_cell_muB": 0.0, "highest_filled_and_lowest_empty_level_on_the_mesh_from_the_vacuum_eV": [-4.07, -3.0], "binding_within_the_cluster_lifted_off_and_frozen_eV": 5.89, "binding_of_that_frozen_cluster_to_the_slab_eV": 5.0, "distance_to_its_periodic_image_ang": 8.3, "atoms_from_its_middle_ang": ["Al -0.85 -2.64 -0.37", "Al 0.15 -0.46 0.81", "Al 1.57 1.46 -0.38", "Al -0.87 1.65 -0.06"], "nearest_slab_atoms_ang": ["O 3.32 1.76 -0.66", "O -1.02 1.54 -1.95", "O -2.70 -2.20 -0.70", "O -0.72 -2.28 -2.31", "O 1.52 1.26 -2.37", "H 4.06 1.57 -0.08", "H -3.19 -1.67 -0.06", "H 2.06 -1.54 -0.53", "Hf -0.32 -4.43 -2.57", "O 1.98 -1.26 -1.46", "Hf 0.15 -0.35 -2.32", "H -3.23 3.27 -1.04", "Hf 0.34 3.17 -2.58", "Hf 3.51 1.76 -2.82", "H -1.65 4.69 -0.24", "Hf -2.82 -1.89 -2.82", "O 2.35 3.61 -2.70", "O -3.75 2.50 -1.43"]}, "heaped": {"shape": "three-dimensional", "raised_atoms": 1, "distances_between_neighbours_ang": [2.42, 2.56, 2.6, 2.96, 3.32], "each_atom's_nearest_in_the_slab_ang": ["H 3.47", "O 1.82, O 1.96", "O 1.91, O 1.98", "O 2.04"], "heights_over_the_clean_slab's_highest_atom_but_H_ang": [2.0, 0.46, 0.42, 0.72], "largest_move_of_a_slab_atom_but_H_ang": 0.84, "bader_charge_e": 1.68, "atoms'_Hirshfeld_moments_muB": [0.0, 0.0, 0.0, 0.0], "moment_of_the_cell_muB": 0.0, "highest_filled_and_lowest_empty_level_on_the_mesh_from_the_vacuum_eV": [-3.92, -2.94], "binding_within_the_cluster_lifted_off_and_frozen_eV": 5.94, "binding_of_that_frozen_cluster_to_the_slab_eV": 4.99, "distance_to_its_periodic_image_ang": 8.3, "atoms_from_its_middle_ang": ["Al -0.22 0.11 1.10", "Al 1.64 -0.11 -0.44", "Al -0.86 2.07 -0.48", "Al -0.56 -2.07 -0.18"], "nearest_slab_atoms_ang": ["O 2.90 -1.37 -0.79", "O -2.71 1.79 -0.86", "O 1.88 0.27 -2.35", "O -0.58 1.67 -2.41", "O -1.48 -1.84 -1.99", "H 3.38 -1.88 -0.13", "H -3.15 1.00 -0.53", "Hf 0.32 3.73 -2.49", "Hf -0.30 -3.75 -2.49", "Hf -0.22 -0.32 -2.72", "O 0.97 -2.12 -2.81", "Hf -2.68 2.13 -2.93", "Hf 2.98 -1.61 -2.91", "O 2.11 2.91 -1.56"]}}, "states_in_HSE06+D3(BJ)": {"flat": {"moment_of_the_cell_muB": 0.0, "highest_filled_and_lowest_empty_level_on_the_mesh_from_the_vacuum_eV": [-4.23, -2.72]}, "heaped": {"moment_of_the_cell_muB": 0.0, "highest_filled_and_lowest_empty_level_on_the_mesh_from_the_vacuum_eV": [-4.06, -2.63]}, "clean slab": {"band_edges_from_the_vacuum_on_a_2x2_mesh_through_Gamma_eV": [-7.74, -1.76]}, "D3's_part_of_heaped_less_flat_which_can_jump_with_coordination_eV": 0.04}, "lone_adatom": {"binding_against_the_free_atom_eV": {"r²SCAN+rVV10": 2.44, "PBEsol": 2.31, "rev-vdW-DF2": 2.14, "HSE06+D3(BJ)": 2.39}, "in_r²SCAN+rVV10": {"each_atom's_nearest_in_the_slab_ang": ["O 1.92, O 1.94"], "heights_over_the_clean_slab's_highest_atom_but_H_ang": [0.53], "largest_move_of_a_slab_atom_but_H_ang": 0.5, "bader_charge_e": 0.71, "atoms'_Hirshfeld_moments_muB": [0.3], "moment_of_the_cell_muB": 1.0, "highest_filled_and_lowest_empty_level_on_the_mesh_from_the_vacuum_eV": [-3.63, -2.5]}}, "free_atom's_unpaired_electrons": {"r²SCAN+rVV10": 1.0, "PBEsol": 1.0, "rev-vdW-DF2": 1.0, "HSE06+D3(BJ)": 1.0}, "bulk_metal_cohesive_energy_eV": {"r²SCAN+rVV10": 3.74, "PBEsol": 3.81, "rev-vdW-DF2": 3.35}, "clean_slab_in_r²SCAN+rVV10": {"band_edges_from_the_vacuum_on_a_2x2_mesh_through_Gamma_eV": [-7.01, -2.15]}, "other_runs": "Those of the lone adatom, the clean slab and the other references are in this pair's record of two atoms, and each smaller cluster's in its own.", "notes_on_the_results": {"doubts": ["With 2 and 3 Al a reacted structure lies lower in r²SCAN+rVV10, so the intact ones that the energies use are only metastable."]}, "run_times": ["relaxations with a learned potential, and not DFT, 5 runs (130 atoms): 1 to 39 s each on one shared H100.", "search for a cluster's structures on the learned potential PET-MAD-S v1.6.0 (130 atoms): 1,492 s on 8 vCPUs (AMD EPYC).", "search for a cluster's structures on the learned potential PET-OMat-S v1.0.0 (130 atoms): 651 s on 8 vCPUs (Intel Xeon).", "r²SCAN+rVV10 points of a first look at a cluster, in the DFT code, 11 runs (130 atoms): 187 to 1,307 s each on 8 vCPUs (AMD EPYC, Intel Xeon).", "r²SCAN+rVV10 points of a first look at a cluster (first steps chosen on PET-OMat-S v1.0.0, corrected to them), in the DFT code, 6 runs (130 atoms): 350 to 2,315 s each on 8 vCPUs (AMD EPYC, Intel Xeon).", "r²SCAN+rVV10 points of a first look at a cluster (first steps chosen on PET-MAD-S v1.6.0, corrected to them), in the DFT code, 8 runs (130 atoms): 317 to 1,170 s each on 8 vCPUs (AMD EPYC, Intel Xeon).", "r²SCAN+rVV10 points that relax a cluster, in the DFT code, 4 runs (130 atoms): 192 to 334 s each on 8 vCPUs (Intel Xeon).", "r²SCAN+rVV10 points that relax a cluster (first steps chosen on PET-OMat-S v1.0.0, corrected to them), in the DFT code, 2 runs (130 atoms): 468 to 2,148 s each on 8 vCPUs (Intel Xeon).", "r²SCAN+rVV10 points that relax a cluster (first steps chosen on PET-MAD-S v1.6.0, corrected to them), in the DFT code, 2 runs (130 atoms): 432 to 670 s each on 8 vCPUs (Intel Xeon).", "r²SCAN+rVV10 points that relax a cluster, with the search for lower states, in the DFT code, 3 runs (130 atoms): 978 to 1,089 s each on 16 vCPUs (AMD EPYC).", "PBEsol points that relax a cluster, with the search for lower states, in the DFT code, 2 runs (130 atoms): 711 to 1,464 s each on 16 vCPUs (AMD EPYC, Intel Xeon).", "rev-vdW-DF2 points that relax a cluster, with the search for lower states, in the DFT code, 2 runs (130 atoms): 436 to 574 s each on 16 vCPUs (AMD EPYC).", "HSE06+D3(BJ) single point, with no result as it ran out of memory, 2 runs: 4,140 to 5,179 s each on 32 vCPUs (AMD EPYC, Intel Xeon).", "HSE06+D3(BJ) single point of a cluster on its slab, with the search for lower states, in the DFT code, 2 runs (130 atoms): 110 to 121 s each on one H100.", "r²SCAN+rVV10 single points of a cluster lifted off its slab, with the search for lower states, in the DFT code, 2 runs (4 atoms): 82 to 171 s each on 8 vCPUs (AMD EPYC)."]}